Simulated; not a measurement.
{"series": "The size of Y on a site of Si in crystals with a gap, at the charge +1", "what_changes": "the host", "about": "These values are gathered from the members' own records, and the series may have further members that aren't given here. A pair of members is compared in the methods that have both. The methods disagree on it if two put it in opposite orders, each by more than any stated margin, and it's otherwise too close to tell if one is within that margin. Signs are counted likewise. A percentage is null where the mean size is within the margin. Agreement between methods doesn't show that they're right.", "quantities": [{"quantity": "the relaxation volume with the Fermi level tied to the conduction band's edge, in Å³", "methods_and_checks": ["Plane-wave PAW DFT, from supercells' stresses, with each method on its own lattice. Against measurements, and as a share of their mean size, HSE06 missed the volumes of 12 dopants in Si, Ge, GaAs and diamond by 20% on average, the pressure shifts of 16 levels in Si, Ge, GaAs and InP by 19%, and the traceless dipoles of 6 defects in Si and diamond by 26%, with every clear sign right. Most of those levels' shifts are largely the band's own. No other host was checked, and so no oxide or nitride."], "members": [{"member": "4H-SiC", "HSE06": 13.8, "DD-r²SCAN": 14.1, "r²SCAN": 14.2}, {"member": "SiGe ordered as zinc blende", "HSE06": 10.6, "DD-r²SCAN": 11.4, "r²SCAN": 11.5}, {"member": "silicon", "HSE06": 7.8, "r²SCAN": 8.6, "HSEsol": 6.5}, {"member": "β-Si3N4", "HSE06": 10.4, "DD-r²SCAN": 10.4, "r²SCAN": 10.4}], "agreement": {"margin": 0.7, "all methods": {"on_each_member's_sign": {"agree": 4, "disagree": 0}, "on_each_pair's_order": {"agree": 5, "disagree": 0, "too_close_to_tell": 1}}, "r²SCAN against HSE06": {"on_each_member's_sign": {"agree": 4, "disagree": 0}, "on_each_pair's_order": {"agree": 5, "disagree": 0, "too_close_to_tell": 1}, "mean_difference": 0.525, "mean_absolute_difference_as_percent_of_the_mean_size": 4.9, "mean_absolute_difference_in_changes_between_members_as_percent_of_their_mean_size": 17.0}, "DD-r²SCAN against HSE06": {"on_each_member's_sign": {"agree": 3, "disagree": 0}, "on_each_pair's_order": {"agree": 2, "disagree": 0, "too_close_to_tell": 1}, "mean_difference": 0.367, "mean_absolute_difference_as_percent_of_the_mean_size": 3.2, "mean_absolute_difference_in_changes_between_members_as_percent_of_their_mean_size": 23.5}}}]}